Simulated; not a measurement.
{"formula": "TeS", "space_group": "P1", "property": "surface energy and band edges", "of": {"face": "(1 1 0)", "terminations": ["Te, with S at 0.28 Å beneath it as cut", "2 Te, with 2 S at 1.01 Å beneath it as cut"]}, "method": {"name": "r²SCAN+rVV10 on a slab", "program": "dft"}, "notes": ["The cut breaks no bond between nearest neighbours.", "The slab's two sides differ, so its energy and stress are their means, and any pair of numbers is in the order of the terminations.", "The slab is bare and stoichiometric. A learned potential (PET-OMat) chose its cut.", "The values leave out spin–orbit coupling.", "The remaining notes are on the crystal's structure and ground state.", "Without spin–orbit coupling, a narrow gap in r²SCAN+rVV10 of a compound of Sb, Te, Hg or Tl can be too wide as well as too narrow.", "With spin–orbit coupling a gap in r²SCAN+rVV10 is usually too narrow, so it needn't be nearer the real one than the gap without."], "caution": "Some of these results are doubtful; see the notes after them.", "structure": {"cell": {"a": 4.274, "b": 4.384, "c": 10.332, "alpha": 89.4, "beta": 89.12, "gamma": 62.41}, "sites": [["Te", "1a", 0, 0, 0], ["Te", "1a", 0.0013, 1.0016, 0.524], ["Te", "1a", 0.7335, 0.7283, 0.3352], ["S", "1a", 0.5356, 0.1928, 0.1678], ["S", "1a", 0.5262, 0.2045, 0.6948], ["S", "1a", 0.725, 0.8136, 0.8319]], "relaxed_in": "r²SCAN+rVV10", "starting_structure": "a guess, made by putting other elements into another crystal's structure, and relaxing or resizing it with learned potentials", "slab": {"atoms": 42, "thickness_A": 25.9, "surface_cell": {"a": 4.49, "b": 10.33, "gamma": 90.3}}}, "values": {"mean_surface_energy_J_per_m2": null, "ionisation_energy_eV": null, "electron_affinity_eV": null}, "ground_state": {"method": "r²SCAN+rVV10", "program": "dft", "energy_above_hull_meV_per_atom": 38, "magnetic_order": "none"}, "notes_on_the_results": {"notes": ["As cut, the slab seems to have an electric field inside, from a polar cut or from charge that passes between its sides, and it wasn't relaxed. Another termination of this face needn't have one. Such a field tilts a slab's levels, and makes its energy depend on its thickness. So its figures are unreliable, and none is given as a value."], "on_the_method": {"known_error": "None applies, since it gives no value."}}, "run_times": {"this_property": ["The learned potential PET-OMat, first guess at the structure, which DFT may not use (6 atoms): 12 s on 4 vCPUs (AMD EPYC).", "The learned potential PET-OMat, screening and relaxations of candidate slabs, 5 runs (at most 128 atoms): from 63 s (1 face) to 4.9 min (14 faces) on 16 vCPUs (AMD EPYC), summing to 12 min.", "r²SCAN+rVV10 single point, 27 runs: from 11 s (12 atoms, 120 k-points) to 3.0 min (72 atoms, 35 k-points, cell with vacuum) on 16 vCPUs, summing to 32 min.", "r²SCAN+rVV10 single point, 5 runs: from 12 s (6 atoms, 70 k-points) to 19 s (12 atoms, 42 k-points) on 4 vCPUs (AMD EPYC), summing to 75 s.", "r²SCAN+rVV10 relaxation in a fixed cell, 4 runs (cell with vacuum): from 59 s (48 atoms, 4 k-points, 8 steps) to 2.2 min (72 atoms, 6 k-points, 8 steps) on 16 vCPUs (AMD EPYC), summing to 6.4 min.", "r²SCAN+rVV10 single point with band energies, 2 runs (72 atoms, 12 k-points, bands at 17 k-points, cell with vacuum): 2.8 to 3.4 min each on 16 vCPUs (AMD EPYC).", "r²SCAN+rVV10 single point with band energies, 2 runs (6 atoms, bands at 1 k-point): 10 s (50 k-points) and 18 s (96 k-points) on 4 vCPUs.", "HSE06 single point with band energies (6 atoms, 96 k-points, bands at 7 k-points): 35 s on 16 vCPUs (AMD EPYC).", "HSE06 single point, 2 runs (48 atoms, 4 k-points, cell with vacuum): 97 s to 1.8 min each on 16 vCPUs (AMD EPYC).", "Together these used 16 vCPU-hours.", "These runs were for 7 cuts of its faces together."]}}